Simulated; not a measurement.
{"property": "cleavage with guests", "host": "Cu", "host_structure": "fcc", "plane": "(1 1 1)", "guest": "Cd on Cu sites", "coverage": "4.52 per nm², which is 1 in 4 of the plane's own cells", "series": ["The cleavage of fcc Cu on (1 1 1), with guests on Cu sites, 1 in 4 cells", "The cleavage of fcc Cu on (1 1 1), with Cd on Cu sites"], "definition": "The guests lie in an ordered sheet at the cut. The work of separation is the energy to part the crystal at a cut, per unit area, and so is the sum of the two new faces' energies. The rigid one moves the two sides apart with no atom relaxed, and the traction is its slope with the opening. The relaxed work's change for each guest is the guest's energy on the new face less that in the crystal, which is the segregation energy in Rice and Wang's theory of embrittlement. A negative one weakens the crystal. The number of guests is fixed, as in a fast fracture, and every cell is neutral. The relaxed work takes them from their lowest form in the crystal to their lowest on a face, and the rigid one parts the crystal as it has relaxed around them. The rigid values are those of one cut. The cut one layer further along, or one that leaves the guests on the other half, can be weaker. Other defects of the same atoms in the crystal, such as an interstitial guest beside a vacancy, weren't searched, and may be lower. The z axis is the plane's normal, so a slab's upper face is (1 1 1).", "method": "r²SCAN in VASP 6.6.1 (a patched build), on 28 sites that are 14.4 Å thick, in a cell of 5.05 × 5.05 Å at 60°, with about 12.5 Å of vacuum once they're apart. The learned potential PET-MAD ranked the plane's cuts, of which r²SCAN's lowest was taken, and searched the clean faces for a reconstruction in this cell. It then relaxed the guest from the faces' outermost Cu sites, and from each sort of Cu site in the crystal, in 22 relaxations. r²SCAN relaxed the lowest forms, and every value and structure here is DFT's. In the crystal the plane's lattice and the cell's lean were held, and its height relaxed on the coarser mesh, so the traction at no opening isn't quite zero. The guest was given no moment of its own in its relaxations. Proposed forms in which a layer peels off, or a whole dense plane of a clean face slides onto other sites, were left out, since in a metastable crystal they begin another phase. The slab's middle, with 4 of its atoms, was held as in the crystal. The rest was relaxed on 36 k-points, and the energy is on 108 k-points, with Methfessel–Paxton smearing of 0.3 eV and, where its faces differ, a dipole correction. A relaxation had that only if the slab has a gap and its two vacuum levels differ by over 1 eV. The closed cell has the same points in the plane, and its cut was opened by lengthening its third vector, with fewer points along that as it opens, which can move the curve's tail by up to 3% of the work. All values are from plane waves to 600 eV and the PAW datasets Cu_GW and Cd_GW. Stresses were corrected for the basis's Pulay stress. The clean cells were run without spin. PBEsol, RPBE and r²SCAN+rVV10 repeated the key energies, and the traction at r²SCAN's peak, as single points on its structures, strained to their own lattices, but for r²SCAN+rVV10, which is on r²SCAN's. The other functionals had the starting moments of r²SCAN's magnetic states, and tried no others. Bader's charges are from critic2. Neighbours are listed out to 3.08 Å, or to 1.22 times the nearest one's distance if that is more, and gaps are those on the k-mesh. There is no spin–orbit coupling, zero-point motion or temperature.", "known_errors": "On the cases calculated so far, the main method missed its check against published measurements, most of them taken from abstracts or at second hand: against solutes' measured enthalpies of segregation to elements' surfaces, the sign was right in 63 of 69. The size was off by 85% (0.33 eV) at the median of 30, and typically 1.7 times the measured one, and the order was right in 87% of the pairs whose measurements differ by over 30%. In a few tests, a finer k-mesh, a thicker slab or single points in a second code, our DFT code, moved a guest's change in the relaxed work by about 0.01 eV, or under 1% of its cell's work. A harder search of 9 random cases moved none by over 0.01 eV. Those forms are included, but a face, or a guest on a site, may have a lower one too. The changes in the rigid work and the traction depend far more on the guest's form, and on how it lies to the cut: with N in AlN, two equally low forms give the first as 0.0 and −1.0 eV. ", "change_in_the_relaxed_work_eV_per_guest": {"r2SCAN": -1.09, "PBEsol": -1.02, "RPBE": -0.92, "r2SCAN+rVV10": -1.08}, "agreement_on_that_change": "The methods agree on the sign. They span 0.17 eV, or 17% of their mean size.", "change_in_the_relaxed_work_percent": {"r2SCAN": -25.2, "PBEsol": -22.6, "RPBE": -28.4, "r2SCAN+rVV10": -20.9}, "change_in_the_rigid_work_eV_per_guest": {"r2SCAN": -0.66, "PBEsol": -0.64, "RPBE": -0.54, "r2SCAN+rVV10": -0.67}, "change_in_the_peak_traction_percent": {"r2SCAN": -15.0, "PBEsol": -13.9, "RPBE": -15.3, "r2SCAN+rVV10": -13.9}, "agreement_on_the_traction's_change": "The methods agree on the sign. They span 1.4 percentage points, or 10% of their mean size.", "relaxed_work_of_separation_J_per_m2": {"with_guests": {"r2SCAN": 2.35, "PBEsol": 2.54, "RPBE": 1.592, "r2SCAN+rVV10": 2.94}, "clean": {"r2SCAN": 3.14, "PBEsol": 3.29, "RPBE": 2.22, "r2SCAN+rVV10": 3.72}}, "peak_traction_GPa": {"with_guests": {"r2SCAN": 18.9, "PBEsol": 20.4, "RPBE": 14.7, "r2SCAN+rVV10": 20.7}, "clean": {"r2SCAN": 22.2, "PBEsol": 23.7, "RPBE": 17.3, "r2SCAN+rVV10": 24.0}}, "cut": {"bonds_broken_in_the_cell": "12 Cu–Cu of 2.53 Å", "outermost_atoms": "4 Cu on both faces", "gap_between_its_atomic_planes_ang": 2.06}, "perfect_crystal_r2SCAN": {"space_group": "Fm-3m (225)", "conventional_cell_to_which_the_indices_refer": {"a_ang": 3.573}, "atoms": [{"element": "Cu", "neighbours_ang": "12 Cu at 2.527", "bader_charge_e": 0.0}]}, "guest_in_the_crystal_r2SCAN": {"distance_from_the_cut's_middle_ang": 1.09, "neighbours_ang": "6 Cu at 2.527, 6 Cu at 2.645", "bader_charge_e": 0.19, "expansion_along_the_normal_ang": 0.22, "starts_on_the_coarser_mesh": [{"start": "one of the search's", "ended": "as the one given"}], "structure": {"cell_ang": [[5.053, 0.0, 0.0], [2.527, 4.376, 0.0], [-2.527, -1.459, 14.658]], "atoms_ang": ["Cu 1.263 0.729 1.062", "Cu 2.522 1.456 3.178", "Cu 3.790 2.188 5.243", "Cu 5.051 2.916 7.311", "Cu 6.317 3.647 9.355", "Cu 7.559 4.364 11.422", "Cu 2.505 2.930 1.142", "Cu 3.790 3.652 3.178", "Cu 5.051 4.378 5.253", "Cu 6.317 5.109 7.311", "Cu 7.576 5.838 9.386", "Cu 8.844 6.590 11.422", "Cu 10.107 7.294 13.611", "Cu 3.790 0.704 1.142", "Cu 5.058 1.456 3.178", "Cu 6.317 2.185 5.253", "Cu 7.583 2.916 7.311", "Cu 8.844 3.642 9.386", "Cu 10.128 4.364 11.422", "Cu 11.370 5.106 13.611", "Cu 5.075 2.930 1.142", "Cu 6.317 3.647 3.209", "Cu 7.583 4.378 5.253", "Cu 8.844 5.106 7.321", "Cu 10.111 5.838 9.386", "Cu 11.370 6.565 11.502", "Cu 12.634 7.294 13.611", "Cd 8.844 5.106 13.611"]}}, "guest_on_a_face_r2SCAN": {"face": "upper", "height_over_the_host's_outermost_atom_ang": 0.78, "neighbours_ang": "6 Cu at 2.645, 3 Cu at 3.159", "bader_charge_e": 0.22, "work_function_eV": {"upper_face": 4.43, "lower_face": 4.85}, "starts_on_the_coarser_mesh": [{"start": "one of the search's", "ended": "as the one given"}], "structure": {"cell_ang": [[5.053, 0.0, 0.0], [2.527, 4.376, 0.0], [0.0, 0.0, 24.9]], "atoms_ang": ["Cu 1.264 0.729 6.290", "Cu 2.528 1.458 8.332", "Cu 3.791 2.187 10.383", "Cu 5.054 2.917 12.439", "Cu 6.318 3.646 14.491", "Cu 7.585 4.378 16.553", "Cu 2.528 2.917 6.289", "Cu 3.791 3.646 8.332", "Cu 5.055 4.375 10.383", "Cu 6.318 5.105 12.439", "Cu 7.584 5.833 14.500", "Cu 8.845 6.559 16.553", "Cu 10.108 7.293 18.576", "Cu 3.791 0.728 6.289", "Cu 5.054 1.458 8.332", "Cu 6.318 2.188 10.383", "Cu 7.581 2.917 12.439", "Cu 8.845 3.649 14.500", "Cu 10.104 4.378 16.553", "Cu 11.371 5.106 18.576", "Cu 5.055 2.917 6.289", "Cu 6.318 3.646 8.331", "Cu 7.581 4.375 10.383", "Cu 8.845 5.105 12.439", "Cu 10.105 5.833 14.500", "Cu 11.371 6.564 16.535", "Cu 12.634 7.293 18.576", "Cd 8.845 5.105 19.357"]}}, "clean_slab_r2SCAN": {"work_function_eV": 4.85, "largest_move_from_the_crystal's_sites_ang": 0.03}, "rigid_opening_with_guests_r2SCAN": {"columns": ["opening_ang", "energy_J_per_m2", "traction_GPa"], "rows": ["0 | 0.0 | 0.14", "0.25 | 0.24 | 15.9", "0.45 | 0.594 | 18.9", "0.65 | 0.964 | 18.0", "0.9 | 1.378 | 15.2", "1.4 | 1.974 | 9.07", "2.2 | 2.445 | 3.32", "apart | 2.668 | –"]}, "rigid_opening_clean_r2SCAN": {"columns": ["opening_ang", "energy_J_per_m2", "traction_GPa"], "rows": ["0 | 0.0 | -0.19", "0.25 | 0.274 | 18.7", "0.45 | 0.694 | 22.2", "0.65 | 1.133 | 21.2", "0.9 | 1.622 | 17.8", "1.4 | 2.318 | 10.5", "2.2 | 2.866 | 4.09", "apart | 3.148 | –"]}, "run_times": ["r²SCAN relaxation of the crystal, in VASP (1 atoms): 227 s on 16 vCPUs (AMD EPYC).", "a search of cuts and their faces on the learned potential PET-MAD (7 atoms): 66 s on 16 vCPUs (Intel Xeon).", "r²SCAN relaxation of a slab, in VASP (7 atoms): 104 s on 16 vCPUs (AMD EPYC).", "r²SCAN relaxation of a slab, from a shake, in VASP (7 atoms): 236 s on 16 vCPUs (AMD EPYC).", "a search of faces in a wider cell on the learned potential PET-MAD (28 atoms): 185 s on 16 vCPUs (AMD EPYC).", "r²SCAN relaxation of a slab, in VASP, 2 runs (28 atoms): 208 to 646 s each on 32 vCPUs (AMD EPYC, Intel Xeon).", "r²SCAN relaxation of a slab, from a shake, in VASP (28 atoms): 1,334 s on 32 vCPUs (AMD EPYC).", "a search of a guest's sites on the learned potential PET-MAD (28 atoms): 148 s on 16 vCPUs (AMD EPYC).", "r²SCAN single point of the closed cell, in VASP, 3 runs (28 atoms): 262 to 1,011 s each on 32 vCPUs (AMD EPYC, Intel Xeon).", "r²SCAN single point of a slab, in VASP, 4 runs (28 atoms): 317 to 851 s each on 32 vCPUs (AMD EPYC, Intel Xeon).", "r²SCAN single point of a partly opened cut, in VASP, 12 runs (28 atoms): 306 to 665 s each on 32 vCPUs (AMD EPYC, Intel Xeon).", "PBEsol relaxation of the crystal, in VASP (1 atoms): 38 s on 16 vCPUs (AMD EPYC).", "PBEsol single point of the closed cell, in VASP, 2 runs (28 atoms): 361 to 480 s each on 32 vCPUs (AMD EPYC, Intel Xeon).", "PBEsol single point of a slab, in VASP, 4 runs (28 atoms): 241 to 338 s each on 32 vCPUs (AMD EPYC).", "PBEsol single point of a partly opened cut, in VASP, 2 runs (28 atoms): 206 to 281 s each on 32 vCPUs (AMD EPYC).", "RPBE relaxation of the crystal, in VASP (1 atoms): 43 s on 16 vCPUs (AMD EPYC).", "RPBE single point of the closed cell, in VASP, 2 runs (28 atoms): 441 to 442 s each on 32 vCPUs (AMD EPYC).", "RPBE single point of a slab, in VASP, 4 runs (28 atoms): 288 to 365 s each on 32 vCPUs (AMD EPYC, Intel Xeon).", "RPBE single point of a partly opened cut, in VASP, 2 runs (28 atoms): 268 to 318 s each on 32 vCPUs (AMD EPYC, Intel Xeon).", "r²SCAN+rVV10 single point of the closed cell, in VASP, 2 runs (28 atoms): 904 to 982 s each on 32 vCPUs (AMD EPYC).", "r²SCAN+rVV10 single point of a slab, in VASP, 4 runs (28 atoms): 476 to 629 s each on 32 vCPUs (AMD EPYC, Intel Xeon).", "r²SCAN+rVV10 single point of a partly opened cut, in VASP, 2 runs (28 atoms): 475 to 536 s each on 32 vCPUs (AMD EPYC).", "r²SCAN relaxation of the crystal with its guest, in VASP (28 atoms): 641 s on 32 vCPUs (AMD EPYC)."]}